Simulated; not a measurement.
{"title": "Ordered monolayers of R–PO(OH)₂ (R = ethyl) on bare Ir(111)", "method": "Plane-wave PAW DFT in VASP 6.6.1, at 0 K with no vibrations. rev-vdW-DF2 relaxed the structures, and r²SCAN+rVV10, optB88-vdW and BEEF-vdW are single points on those. The three vdW-DFs use VASP's recommended PAW datasets at 500 eV, and r²SCAN+rVV10 harder ones at 600 eV. The single points have real-space projectors, a dipole correction and on a metal a finer mesh of k-points than the relaxations. Smearing is Gaussian, of 0.15 eV on a metal and otherwise 0.03, and energies are extrapolated to none. At each density, rigid molecules with extended chains were packed from random starts, the learned potential PET-MAD-S with D3 relaxed and varied the best of those, and DFT relaxed the lowest few. The free molecule is the lowest of up to four conformers, with its chain extended. A second search on the potential began from the lowest arrangements of the heads and their protons that it had found with ethyl tails.", "known_errors": "This kind of calculation missed our marks against measured monolayers, each of which was compared at its measured density, or else at the one with the lowest energy per molecule. For 33 layers the change of work function was off by 0.5 to 0.6 eV (69 to 87%, by the functional), mostly too negative, which is about as poor as guessing one value. Only 8 of those were measured from a clean face, and there rev-vdW-DF2 was off by 0.4 eV (56%). The tilts of 22 were off by 23° (109%), mostly too large. The thicknesses of 13 were off by 18%, and the densities of 18 by 19%, both mostly too small. The energies are unchecked. A second, harder search of 55 random layers found a packing over 0.1 eV lower for 3 of them, by up to 0.3 eV (16%). It moved their changes of work function, which depend strongly on the packing, by about 0.14 eV (12%) on average, and by up to 1.6 eV. Finer k-points moved 16 layers' energies by at most 0.02 eV (0.3% on average). The layer is a perfect crystal with at most three molecules in its cell, on a flat face. So small a cell can space the heads unevenly, which overstates a layer's crowding. A real layer has disordered chains, domains and pinholes, and may rebuild the face, as thiolates do on Cu, Ag and Au by binding adatoms. The search started from the stated form of the head, with acidic protons free to move, so another form may be lower. No barrier to forming the layer, or to its falling apart, was calculated. The energies leave out the entropy that a gas loses on binding, and any solvent, so they don't by themselves say which density forms. ", "face": {"name": "bare Ir(111)", "made": "The slab was cut from the bulk crystal, with 4 atomic layers. The lowest 2 are held at the bulk's places. It keeps the lattice constants of r²SCAN+rVV10, and was relaxed again in each layer's own cell."}, "molecule": {"formula": "C₂H₇O₃P", "smiles": "OP(=O)(O)CC", "R": "ethyl"}, "equation": "R–PO(OH)₂ → RPO₃H* + ½ H₂", "notation": "* marks what is on the face, and a negative energy is downhill from the clean face and the gas. A tilt is from the face's normal, and the thickness runs from the clean face's highest atom to each molecule's highest, both other than H, and is averaged over the cell's molecules. The change of work function is that of the vacuum level over the face, against that under the slab.", "layers": [{"molecules_per_nm²": 5.24, "area_per_molecule_Å²": 19.1, "molecules_in_the_cell": 1, "k_points": "10×10", "energy_of_the_equation_per_molecule_eV": {"rev-vdW-DF2": -1.34, "r²SCAN+rVV10": -1.62, "optB88-vdW": -1.49}, "energy_per_area_in_rev-vdW-DF2_eV_per_nm²": -7.0, "change_of_work_function_eV": {"rev-vdW-DF2": -2.82, "r²SCAN+rVV10": -2.79, "optB88-vdW": -2.76, "BEEF-vdW": -2.63}, "work_function_of_the_clean_slab_eV": {"rev-vdW-DF2": 5.79, "r²SCAN+rVV10": 5.64, "optB88-vdW": 5.77, "BEEF-vdW": 5.72}, "thickness_Å": 5.4, "each_molecule's_bonds_to_the_face_Å": ["O–Ir 2.15, O–Ir 2.17"], "packings_relaxed_with_the_potential": 217, "DFT's_other_packings_above_it_eV_per_molecule": [0.02, 0.06]}, {"molecules_per_nm²": 4.49, "area_per_molecule_Å²": 22.3, "molecules_in_the_cell": 2, "k_points": "5×9", "energy_of_the_equation_per_molecule_eV": {"rev-vdW-DF2": -1.37, "r²SCAN+rVV10": -1.62, "optB88-vdW": -1.52}, "energy_per_area_in_rev-vdW-DF2_eV_per_nm²": -6.2, "change_of_work_function_eV": {"rev-vdW-DF2": -2.44, "r²SCAN+rVV10": -2.4, "optB88-vdW": -2.38, "BEEF-vdW": -2.25}, "work_function_of_the_clean_slab_eV": {"rev-vdW-DF2": 5.79, "r²SCAN+rVV10": 5.64, "optB88-vdW": 5.77, "BEEF-vdW": 5.72}, "thickness_Å": 5.4, "each_molecule's_bonds_to_the_face_Å": ["O–Ir 2.12, O–Ir 2.17", "O–Ir 2.14, O–Ir 2.20"], "packings_relaxed_with_the_potential": 236, "DFT's_other_packings_above_it_eV_per_molecule": [0.0, 0.06, 0.08, 0.09]}, {"molecules_per_nm²": 3.93, "area_per_molecule_Å²": 25.5, "molecules_in_the_cell": 1, "k_points": "8×9", "energy_of_the_equation_per_molecule_eV": {"rev-vdW-DF2": -1.44, "r²SCAN+rVV10": -1.67, "optB88-vdW": -1.59}, "energy_per_area_in_rev-vdW-DF2_eV_per_nm²": -5.6, "change_of_work_function_eV": {"rev-vdW-DF2": -2.05, "r²SCAN+rVV10": -2.02, "optB88-vdW": -1.99, "BEEF-vdW": -1.87}, "work_function_of_the_clean_slab_eV": {"rev-vdW-DF2": 5.78, "r²SCAN+rVV10": 5.64, "optB88-vdW": 5.77, "BEEF-vdW": 5.71}, "thickness_Å": 4.5, "each_molecule's_bonds_to_the_face_Å": ["O–Ir 2.13, O–Ir 2.18"], "packings_relaxed_with_the_potential": 208, "DFT's_other_packings_above_it_eV_per_molecule": [0.07, 0.16]}], "between_the_densities": {"molecules_per_nm²_with_the_lowest_energy_per_molecule": {"rev-vdW-DF2": 3.93, "r²SCAN+rVV10": 3.93, "optB88-vdW": 3.93, "BEEF-vdW": 3.93}, "one_density_is_within_0.05_eV_of_the_lowest_in_every_method": true, "energy_of_each_added_molecule_eV": {"from 3.93 to 4.49 per nm²": {"rev-vdW-DF2": -0.9, "r²SCAN+rVV10": -1.2, "optB88-vdW": -1.1, "BEEF-vdW": -0.4}, "from 4.49 to 5.24 per nm²": {"rev-vdW-DF2": -1.1, "r²SCAN+rVV10": -1.7, "optB88-vdW": -1.3, "BEEF-vdW": 0.3}}, "note": "An added molecule's energy is a small difference between two layers, which magnifies their errors several times."}, "structure_of_one_layer": {"molecules_per_nm²": 4.49, "cell_Å": [[-9.488, -2.348, 0.0], [0.0, -4.695, 0.0], [0.0, 0.0, 30.0]], "atoms_Å": ["Ir -2.71 -3.13 1.00 held", "Ir -1.36 -3.91 3.21 held", "Ir 0.00 -4.69 5.43", "Ir -8.13 -3.12 7.59", "Ir 0.00 -3.13 1.00 held", "Ir -8.13 -6.26 3.21 held", "Ir -6.77 -2.34 5.46", "Ir -5.40 -3.13 7.67", "Ir -1.36 -0.78 1.00 held", "Ir 0.00 -1.57 3.21 held", "Ir -8.13 -4.70 5.45", "Ir -6.79 -5.47 7.67", "Ir -6.78 -5.48 1.00 held", "Ir -5.42 -1.57 3.21 held", "Ir -4.07 -2.35 5.41", "Ir -2.74 -3.12 7.57", "Ir -8.13 -3.13 1.00 held", "Ir -6.78 -3.91 3.21 held", "Ir -5.43 -4.69 5.43", "Ir -4.05 -5.48 7.58", "Ir -5.42 -3.13 1.00 held", "Ir -4.07 -3.91 3.21 held", "Ir -2.71 -4.70 5.41", "Ir -1.39 -0.78 7.64", "Ir -4.07 -5.48 1.00 held", "Ir -2.71 -1.57 3.21 held", "Ir -1.34 -2.34 5.45", "Ir -0.01 -3.12 7.66", "O -11.08 -2.96 9.75", "P -9.98 -2.19 10.48", "O -9.56 -0.85 9.83", "O -8.71 -3.14 10.66", "C -10.59 -1.80 12.13", "C -9.53 -1.21 13.07", "H -8.92 -4.09 10.37", "H -11.01 -2.73 12.54", "H -11.43 -1.10 11.98", "H -8.69 -1.90 13.20", "H -9.97 -1.01 14.06", "H -9.13 -0.26 12.68", "O -4.40 -5.57 10.56", "P -5.65 -4.59 10.50", "O -6.83 -5.30 9.81", "O -5.23 -3.25 9.85", "C -6.09 -4.24 12.21", "C -4.93 -3.67 13.04", "H -4.66 -1.84 10.33", "H -6.46 -5.19 12.64", "H -6.94 -3.54 12.17", "H -4.10 -4.39 13.09", "H -5.26 -3.46 14.06", "H -4.55 -2.73 12.60"]}, "run_times": ["rev-vdW-DF2 relaxation of a molecule in VASP, with the learned potential PET-MAD-S choosing the steps, 4 runs (13 atoms): 267 to 463 s each on 32 vCPUs (AMD EPYC, Intel Xeon).", "single points of a molecule in VASP, in rev-vdW-DF2, optB88-vdW, BEEF-vdW (13 atoms): 203 s on 32 vCPUs (Intel Xeon).", "single points of a molecule in VASP, in r²SCAN+rVV10 (13 atoms): 279 s on 32 vCPUs (AMD EPYC).", "rev-vdW-DF2 relaxation of a molecule in VASP, with the learned potential PET-MAD-S choosing the steps (2 atoms): 160 s on 8 vCPUs (AMD EPYC).", "single points of a molecule in VASP, in rev-vdW-DF2, optB88-vdW, BEEF-vdW (2 atoms): 206 s on 8 vCPUs (AMD EPYC).", "single points of a molecule in VASP, in r²SCAN+rVV10 (2 atoms): 183 s on 8 vCPUs (AMD EPYC).", "search over packings with the learned potential PET-MAD-S and D3, 10 runs (24 to 28 atoms): 130 to 212 s each on 16 vCPUs (AMD EPYC, Intel Xeon).", "rev-vdW-DF2 relaxation in VASP, with the learned potential PET-MAD-S choosing the steps, 14 runs (12 to 28 atoms): 328 to 1,521 s each on 16 vCPUs (AMD EPYC, Intel Xeon).", "single points in VASP, in rev-vdW-DF2, optB88-vdW, BEEF-vdW, 8 runs (12 to 28 atoms): 1,022 to 2,150 s each on 16 vCPUs (AMD EPYC).", "single points in VASP, in r²SCAN+rVV10, 6 runs (12 to 52 atoms): 1,012 to 5,009 s each on 32 vCPUs (AMD EPYC, Intel Xeon).", "single points in VASP, in rev-vdW-DF2, with spin, 2 runs (24 to 28 atoms): 525 to 656 s each on 16 vCPUs (AMD EPYC, Intel Xeon).", "search over packings with the learned potential PET-MAD-S and D3, 5 runs (52 atoms): 303 to 432 s each on 32 vCPUs (AMD EPYC).", "rev-vdW-DF2 relaxation in VASP, with the learned potential PET-MAD-S choosing the steps, 5 runs (52 atoms): 1,009 to 2,622 s each on 32 vCPUs (AMD EPYC, Intel Xeon).", "single points in VASP, in rev-vdW-DF2, optB88-vdW, BEEF-vdW, 2 runs (52 atoms): 1,939 to 2,794 s each on 32 vCPUs (Intel Xeon).", "single points in VASP, in rev-vdW-DF2, with spin (52 atoms): 907 s on 32 vCPUs (Intel Xeon)."]}